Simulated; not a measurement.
{"series": "added HCl (1/2 for each (1×1) cell), on bare (10-10) faces of the class: nitride", "what_changes": "the material, and with it the slab's cell and thickness", "about": "These values are gathered from the members' own records, and the series may have further members that aren't given here. A pair of members is compared in the methods that have both. The methods disagree on it if two put it in opposite orders, each by more than any stated margin, and it's otherwise too close to tell if one is within that margin. Signs are counted likewise. A percentage is null where the mean size is within the margin. Agreement between methods doesn't show that they're right.", "quantities": [{"quantity": "the mean energy of HCl(g) → HCl(surface, split or whole), in eV", "methods_and_checks": ["r²SCAN+rVV10, on the lowest structures that a search on learned potentials and DFT's relaxations found. A mean or a change counts from the starting surface. RPBE, rev-vdW-DF2 and HSE06 are single points on the r²SCAN+rVV10 structures and lattice, and of those only rev-vdW-DF2 has dispersion. The cell keeps the untreated lattice, so a modified layer can be strained. Energies have no zero-point, thermal or spin–orbit terms, and none is a barrier. These values haven't been checked against measurements."], "members": [{"member": "bare AlN(10-10), at 3.2 per nm²", "note": "The added atoms lie on the surface, and break none of its back bonds. Still whole: 0 of the 3 HCl.", "r²SCAN+rVV10": -3.55, "RPBE": -2.9, "rev-vdW-DF2": -3.3, "HSE06": -3.31}, {"member": "bare GaN(10-10), at 3.0 per nm²", "note": "The added atoms lie on the surface, and break none of its back bonds. Still whole: 0 of the 3 HCl.", "r²SCAN+rVV10": -3.22, "RPBE": -2.54, "rev-vdW-DF2": -2.95, "HSE06": -2.99}], "agreement": {"margin": 0.03, "all methods": {"on_each_member's_sign": {"agree": 2, "disagree": 0}, "on_each_pair's_order": {"agree": 1, "disagree": 0}}, "RPBE against r²SCAN+rVV10": {"on_each_member's_sign": {"agree": 2, "disagree": 0}, "on_each_pair's_order": {"agree": 1, "disagree": 0}, "mean_difference": 0.665, "mean_absolute_difference_as_percent_of_the_mean_size": 19.6, "mean_absolute_difference_in_changes_between_members_as_percent_of_their_mean_size": 9.1}, "rev-vdW-DF2 against r²SCAN+rVV10": {"on_each_member's_sign": {"agree": 2, "disagree": 0}, "on_each_pair's_order": {"agree": 1, "disagree": 0}, "mean_difference": 0.26, "mean_absolute_difference_as_percent_of_the_mean_size": 7.7, "mean_absolute_difference_in_changes_between_members_as_percent_of_their_mean_size": 6.1}, "HSE06 against r²SCAN+rVV10": {"on_each_member's_sign": {"agree": 2, "disagree": 0}, "on_each_pair's_order": {"agree": 1, "disagree": 0}, "mean_difference": 0.235, "mean_absolute_difference_as_percent_of_the_mean_size": 6.9, "mean_absolute_difference_in_changes_between_members_as_percent_of_their_mean_size": 3.0}}}, {"quantity": "the rise of the vacuum level over the slab's inside, in eV", "methods_and_checks": ["r²SCAN+rVV10, on the lowest structures that a search on learned potentials and DFT's relaxations found. A mean or a change counts from the starting surface. RPBE, rev-vdW-DF2 and HSE06 are single points on the r²SCAN+rVV10 structures and lattice, and of those only rev-vdW-DF2 has dispersion. The cell keeps the untreated lattice, so a modified layer can be strained. Energies have no zero-point, thermal or spin–orbit terms, and none is a barrier. These values haven't been checked against measurements."], "members": [{"member": "bare AlN(10-10), at 3.2 per nm²", "r²SCAN+rVV10": 1.38, "RPBE": 1.38, "rev-vdW-DF2": 1.28, "HSE06": 1.47}, {"member": "bare GaN(10-10), at 3.0 per nm²", "r²SCAN+rVV10": 1.1, "RPBE": 1.14, "rev-vdW-DF2": 1.02, "HSE06": 1.22}], "agreement": {"margin": 0.03, "all methods": {"on_each_member's_sign": {"agree": 2, "disagree": 0}, "on_each_pair's_order": {"agree": 1, "disagree": 0}}, "RPBE against r²SCAN+rVV10": {"on_each_member's_sign": {"agree": 2, "disagree": 0}, "on_each_pair's_order": {"agree": 1, "disagree": 0}, "mean_difference": 0.02, "mean_absolute_difference_as_percent_of_the_mean_size": 1.6, "mean_absolute_difference_in_changes_between_members_as_percent_of_their_mean_size": 14.3}, "rev-vdW-DF2 against r²SCAN+rVV10": {"on_each_member's_sign": {"agree": 2, "disagree": 0}, "on_each_pair's_order": {"agree": 1, "disagree": 0}, "mean_difference": -0.09, "mean_absolute_difference_as_percent_of_the_mean_size": 7.3, "mean_absolute_difference_in_changes_between_members_as_percent_of_their_mean_size": 7.1}, "HSE06 against r²SCAN+rVV10": {"on_each_member's_sign": {"agree": 2, "disagree": 0}, "on_each_pair's_order": {"agree": 1, "disagree": 0}, "mean_difference": 0.105, "mean_absolute_difference_as_percent_of_the_mean_size": 8.5, "mean_absolute_difference_in_changes_between_members_as_percent_of_their_mean_size": 10.7}}}]}